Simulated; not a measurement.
{"formula": "La3Y", "space_group": "P-6m2", "property": "orbital make-up of the electronic states", "method": {"name": "r²SCAN, with Löwdin's projections of the states", "program": "our DFT code", "known_error": "In our tests on 61 crystals, our DFT code and VASP agreed within 0.05 eV on a centre and 1 point on a share nine times in ten, but another choice of orbitals often changes a share by 10 to 60% of itself, and typically moves a centre by 0.1 eV, or by 0.3 for an early metal's d and 0.7 for a metal's p."}, "notes": ["Our DFT code projects the states on free atoms' orbitals, made orthogonal by Löwdin's method, and our own script averages over energy, so counts and shares are approximate.", "The remaining notes are on the crystal's structure and ground state.", "r²SCAN can give a metal moments that are too large, or that the real one lacks, and can choose the wrong order."], "caution": "Some of these results are doubtful; see the notes after them.", "structure": {"cell": {"a": 3.756, "c": 12.031}, "sites": [["La", "1a", 0, 0, 0], ["La", "2h", "1/3", "2/3", 0.2526], ["Y", "1f", "2/3", "1/3", 0.5]], "relaxed_in": "r²SCAN", "starting_structure": "a guess, made by putting other elements into another crystal's structure, and relaxing or resizing it with learned potentials"}, "values": {"filled_shells": null, "shares_at_the_fermi_level_percent": null}, "ground_state": {"method": "r²SCAN", "program": "our DFT code", "energy_above_hull_meV_per_atom": 0, "magnetic_order": "antiferromagnetic"}, "notes_on_the_results": {"notes": ["A run for this analysis departs from the ground state's: a moment differs by 0.25 μB. So one of the two isn't converged, or they are in different states. For that reason its figures, which follow, don't count as the crystal's values. Filled states per atom, of the shells that this analysis covers, with their centre, and in brackets their mean energies around the 10% and the 90% mark: La 5d, 2.3 electrons at −0.90 eV (−1.68 to −0.20); La 4f, 0.1 electrons at −0.54 eV (−1.28 to −0.08); Y 4d, 1.9 electrons at −0.75 eV (−1.68 to −0.15). Energies are from the Fermi level, and states are counted down to −12 eV, or −17 for La 5d and Y 4d. A shell may have gaps between its marks, and a little weight in a distant band can pull either one far out. The d shells of La and Y are wide enough to take in part of their neighbours' states, so their counts can be too high. The f shell of La is empty in the free atom, so what is counted in it is mixed in from other states, and depends much on the projection.", "A run for this analysis departs from the ground state's: a moment differs by 0.25 μB. So one of the two isn't converged, or they are in different states. For that reason its figures, which follow, don't count as the crystal's values. States at the Fermi level, per eV and per atom of each element: La 5d 1.009, La 4f 0.127 and Y 4d 1.117. So the states there are 60% La 5d, 8% La 4f, 22% Y 4d and 10% in other orbitals. The d shells of La and Y are wide enough to take in part of their neighbours' states, so their shares can be too high. The f shell of La is empty in the free atom, so its share depends much on the projection. All the states, of both spins, per eV and atom: 1.258 at the Fermi level. Below it they average 1.393 over 0.3 eV and 1.518 over 1.5 eV, and above it 1.531 and 1.661. Within 1.5 eV of the Fermi level, and averaged over about 0.1 eV, that density is highest (2.08) at the upper end of that range. It is lowest (1.26) at the Fermi level."]}, "run_times": {"this_property": ["Our DFT code, r²SCAN single point with density of states, 4 runs (8 atoms, 18×18×18 k-mesh for the density of states, spin-polarised): from 7.7 min (10×10×10 k-mesh) to 36 min (14×14×14 k-mesh) on 16 vCPUs (AMD EPYC), summing to 69 min."]}}